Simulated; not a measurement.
{"property": "local vibrational modes of a defect", "host": "β-Si₃N₄", "formula": "Si3N4", "defect": "an interstitial Si", "symbol": "Si_i", "charge": "+2", "space_group_of_the_host": "P6_3/m", "series": ["Local modes of an interstitial atom in β-Si₃N₄", "Local modes of Si_i in β-Si₃N₄, by charge", "Local modes of Si_i(+2) across hosts"], "method": "Every value is calculated by DFT, and not measured, in the plane-wave PAW program VASP 6.6.1, and is in the meta-GGA r²SCAN unless it's under another method's name. The cell has 84 sites, on the lattice of r²SCAN in our DFT code, with one mean-value k-point, a cutoff of 500 eV and the PAW files N_GW_new and Si. Its charge has a uniform background, and its forces no correction for that. Each run began with a rough one in PBEsol, from neutral atoms, whose mismatch in charge can set off a BRMIX warning there. The form and spin that it starts from were the lowest at this charge in HSE06, in a search of many sites, shapes and spins in our DFT code, in which this charge is stable for some Fermi levels. That leaves out states whose carrier spreads into the host's bands. Such a search misses a lower form in about 4% of cases. r²SCAN relaxed that start, and moved the light atom (Si#1) by ±0.02 Å along three axes. The other force constants began as the perfect supercell's in r²SCAN, with guessed springs for new bonds. Those that a local mode needs were then calculated, by further moves along it, until at least 95% of it lay along calculated moves. That analysis is by our own code. To compare methods, the screened hybrid HSE06 and the GGAs PBEsol and RPBE were each set to relax the defect in that cell, and to move one light atom there along its stiffest axis. All keep that one lattice. Each method's own would change its values. There is no dispersion term, spin–orbit coupling, temperature or zero-point expansion of the lattice.", "lab_check": "For modes of heavier atoms, r²SCAN passed a check against 45 measured lines in semiconductors, with none in an oxide. It found no mode for one. Its harmonic values of the rest were 2.0% off on average and 9% at worst, and its changes between defects in one host were 8% off, with the right sign in 269 of the 270 that were over 3%. HSE06 was about 2% off, and PBEsol and RPBE 3 to 4% too low. Over both H and heavier atoms, 45 isotope shifts were 4.6% off. Most of the measured lines were read in abstracts, reviews and tables, and no mode in a gap of the host's bands was among them.", "known_error": "In 95 defects in oxides, nitrides and other crystals with wide gaps, a cell of about twice this size changed local modes by 0.5% on average and 2.6% at most, but for one that relaxed otherwise. A 2×2×2 k-mesh changed those of about 120 defects by 0.2% on average and 3% at most. Harder PAW files at 950 eV changed 115 defects' modes by 0.5% on average and 7% at most. Moving every atom changed three defects' by at most 0.2%. A mode near a band's edge can count as local in one cell and not in another, and one can be missed if it's weakly localised, above all in a gap, or if it lies mostly on a displaced neighbour. Under 1,000 cm⁻¹ HSE06's values, which come from its forces, are now and then rough. ", "definitions": "A local mode here lies outside the perfect crystal's phonon bands (over 1% above their top, or in a gap and 2.5% clear of them), and has at least 30% of its kinetic energy on the light atoms and their neighbours. The defect's other atoms may have modes of their own, which are given apart, and only where they were calculated and lie over 2% above the bands. The point group is that of the atoms within about 3 Å of the defect, to 0.05 Å. Modes that it makes degenerate are given as one, at their mean, since the cell's shape and its k-points can split them, and can lower the point group too. Wavenumbers are harmonic unless they're called anharmonic, and are for each element's commonest isotope. Whether a mode shows in infrared absorption or Raman scattering isn't calculated. A light atom's force constants and own wavenumbers are with every other atom held, along its three principal axes, and aren't lines of a spectrum. Its quartiles are those of the wavenumbers among which its kinetic energy along that axis is shared once all atoms move. Inside the host's bands these are rough, since they rest mostly on the perfect crystal's force constants, and are no sharp lines. A small v is a vacancy.", "structure_in_r²SCAN": {"shape": "One Si lies between the sites, with 4 N at 2.06 to 2.52 Å and 1 Si at 2.61 Å.", "point_group": "C1", "atoms_Å": {"Si#1": "0.000 0.000 0.000", "N#2": "-0.978 1.697 0.623", "N#3": "1.254 1.510 -0.745", "N#4": "-2.377 -0.154 -0.778", "N#5": "2.375 -0.542 0.656"}, "largest_force_left_eV/Å": 0.009}, "electrons_in_r²SCAN": {"net_spin_μB": 0, "least_gap_within_one_spin_at_the_k_point_eV": 2.64, "energies_of_other_net_spins_above_it_unrelaxed_eV": {"2 μB": 1.81}}, "top_of_the_host's_phonon_bands_in_r²SCAN": "1121 cm⁻¹, from the force constants of a perfect cell of 168 sites. Those lack the long-range field of the longest longitudinal optical waves, which may lie higher, or in a gap. Without that field a gap among the optical bands can also close, and a mode in it then isn't listed.", "local_modes": "In r²SCAN none was found about Si#1, whose motion is shared among the host's own modes, or only weakly localised.", "light_atoms_in_r²SCAN": [{"atom": "Si#1", "neighbours_Å": {"N#2": 2.055, "N#3": 2.1, "N#4": 2.506, "N#5": 2.523}, "principal_axes": [{"axis": "-0.02 1.00 -0.05", "force_constant_eV/Å²": 10.0, "own_wavenumber_cm⁻¹": 312, "quartiles_cm⁻¹": [200, 230, 300]}, {"axis": "1.00 0.02 -0.03", "force_constant_eV/Å²": 7.11, "own_wavenumber_cm⁻¹": 263, "quartiles_cm⁻¹": [150, 150, 190]}, {"axis": "-0.03 -0.05 -1.00", "force_constant_eV/Å²": 2.05, "own_wavenumber_cm⁻¹": 141, "quartiles_cm⁻¹": [0, 30, 30]}]}], "own_wavenumber_of_Si#1_along_its_stiffest_axis": {"by_method_cm⁻¹": {"r²SCAN": 312, "HSE06": 319, "PBEsol": 271, "RPBE": 273}, "methods'_range_as_%_of_their_mean": 16.4}, "bonds_by_method_Å": {"mean from Si#1 to N#2 and N#3": {"r²SCAN": 2.077, "HSE06": 2.064, "PBEsol": 2.168, "RPBE": 2.166}}, "host_crystal": {"primitive_cell_Å": ["0.0000 0.0000 -2.9061", "3.8027 -6.5865 0.0000", "-7.6055 0.0000 0.0000"], "supercell_matrices": {"84 sites": [[2, 1, 0], [2, -1, -1], [-2, 0, -1]]}}, "run_times": ["r²SCAN relaxation, force constants and local modes, in VASP, in the small cell (85 atoms): 596 s on 16 vCPUs (AMD EPYC).", "HSE06 relaxation and displacements, in VASP, in the small cell (85 atoms): 636 s on 16 vCPUs (AMD EPYC).", "PBEsol relaxation and displacements, in VASP, in the small cell (85 atoms): 199 s on 16 vCPUs (AMD EPYC).", "RPBE relaxation and displacements, in VASP, in the small cell (85 atoms): 182 s on 16 vCPUs (AMD EPYC).", "r²SCAN single point at another spin, in VASP, in the small cell (85 atoms): 113 s on 16 vCPUs (AMD EPYC)."]}